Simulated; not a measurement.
{"formula": "Ga2SiO4F2", "space_group": "Pnma", "property": "phonon spectrum", "method": {"name": "harmonic phonons by finite displacements in r²SCAN", "program": "The DFT code for the forces and phonopy 4.13 for the interpolation, with our own scripts for the force constants and sums", "known_error": "In our tests of r²SCAN on insulators without moments, the highest optical frequency at Γ, without any longitudinal shift, was typically 1.3% from the measured one (91 crystals) and the entropy at 298 K 1.2% (62), with nine in ten within about 6 and 4%, but one soft polar mode was 30% too low."}, "notes": ["The force constants are from frozen waves at 8 distinct wavevectors, on a superlattice that is at least 9 Å across.", "The LO–TO splitting is from Born charges and ε∞ found by perturbation theory with r²SCAN.", "The optical frequencies at Γ are without the shift of the longitudinal modes.", "On a superlattice under 10 Å across the displacements may be off by 5% or more, since it has few of the long waves on which they rest.", "The sums over the modes are given whether or not the crystal survives to each temperature, and leave out anharmonicity and thermal expansion.", "An instability between the calculated wavevectors could be missed, as could a weak one to a uniform strain.", "The Debye temperature is that of a Debye spectrum with the same mean frequency, and can lie far from the usual one, which rests on the sound waves.", "The dispersion's lines are in the reciprocal axes of the conventional cell, and run from Γ up to the wave that doubles the primitive cell. A point with * is interpolated, which is least sure for the lowest branches, and can make a real mode imaginary. At ζ = 0 the longitudinal modes have their shift for that direction. On a superlattice under 10 Å across, a low mode with * can be off by half or more, as one was in our test of HfVGe. Only the lowest and the highest modes are listed, and … stands for the rest.", "Wavevectors q are in the reciprocal axes of the conventional cell.", "The remaining notes are on the crystal's structure and ground state.", "The gap in r²SCAN is typically 20 to 30% too narrow, by our tests."], "values": {"has_imaginary_modes": false, "highest_frequency_cm-1": 999, "optical_frequencies_at_gamma_cm-1": [120, 122, 125, 126, 127, 136, 148, 163, 166, 169, 170, 175, 178, 187, 191, 192, 194, 196, 204, 206, 209, 217, 224, 227, 240, 242, 248, 258, 261, 268, 276, 285, 286, 288, 291, 304, 308, 311, 312, 317, 320, 336, 341, 342, 352, 356, 359, 373, 375, 376, 381, 390, 392, 399, 401, 405, 424, 426, 429, 432, 444, 444, 446, 452, 460, 482, 483, 492, 497, 515, 516, 522, 534, 544, 544, 545, 554, 564, 571, 574, 583, 600, 613, 626, 627, 630, 635, 638, 646, 830, 830, 831, 831, 845, 860, 867, 870, 884, 894, 898, 903, 937, 958, 959, 975], "highest_longitudinal_frequency_at_gamma_cm-1": 999, "frequencies_at_zone_boundary_cm-1": {"q = (1/2, 0, 0)": [72, 72, 82, 82, 129, 129, 132, 132, 134, 134, 146, 146, 164, 164, 175, 175, 184, 184, 192, 192, 201, 201, 207, 207, 225, 225, 244, 244, 255, 255, 268, 268, 273, 273, 287, 287, 289, 289, 300, 300, 307, 307, 338, 338, 342, 342, 345, 345, 355, 355, 363, 363, 387, 387, 400, 400, 405, 405, 408, 408, 433, 433, 438, 438, 452, 452, 457, 457, 488, 488, 494, 494, 507, 507, 530, 530, 545, 545, 549, 549, 566, 566, 595, 595, 617, 617, 625, 625, 633, 633, 636, 636, 830, 830, 840, 840, 859, 859, 882, 882, 889, 889, 931, 931, 948, 948, 976, 976], "q = (0, 1/2, 0)": [77, 77, 86, 86, 120, 120, 128, 128, 136, 136, 153, 153, 167, 167, 181, 181, 187, 187, 194, 194, 199, 199, 218, 218, 226, 226, 232, 232, 256, 256, 263, 263, 278, 278, 282, 282, 284, 284, 296, 296, 309, 309, 312, 312, 338, 338, 362, 362, 369, 369, 369, 369, 383, 383, 395, 395, 405, 405, 419, 419, 420, 420, 446, 446, 446, 446, 457, 457, 494, 494, 497, 497, 498, 498, 529, 529, 545, 545, 556, 556, 567, 567, 589, 589, 616, 616, 630, 630, 630, 630, 639, 639, 830, 830, 840, 840, 868, 868, 882, 882, 899, 899, 900, 900, 956, 956, 973, 973], "q = (1/2, 1/2, 0)": [100, 100, 100, 100, 115, 115, 115, 115, 151, 151, 151, 151, 165, 165, 165, 165, 191, 191, 191, 191, 208, 208, 208, 208, 233, 233, 233, 233, 262, 262, 262, 262, 274, 274, 274, 274, 290, 290, 290, 290, 320, 320, 320, 320, 342, 342, 342, 342, 369, 369, 369, 369, 394, 394, 394, 394, 409, 409, 409, 409, 433, 433, 433, 433, 446, 446, 446, 446, 496, 496, 496, 496, 514, 514, 514, 514, 553, 553, 553, 553, 584, 584, 584, 584, 618, 618, 618, 618, 633, 633, 633, 633, 837, 837, 837, 837, 877, 877, 877, 877, 902, 902, 902, 902, 963, 963, 963, 963], "q = (1/2, 0, 1/2)": [112, 112, 123, 123, 135, 135, 140, 140, 144, 144, 164, 164, 169, 169, 170, 170, 189, 189, 195, 195, 205, 205, 224, 224, 227, 227, 230, 230, 248, 248, 262, 262, 282, 282, 293, 293, 294, 294, 298, 298, 325, 325, 331, 331, 345, 345, 346, 346, 347, 347, 352, 352, 367, 367, 370, 370, 386, 386, 392, 392, 430, 430, 444, 444, 447, 447, 456, 456, 486, 486, 511, 511, 514, 514, 538, 538, 562, 562, 564, 564, 571, 571, 588, 588, 609, 609, 613, 613, 623, 623, 640, 640, 837, 837, 838, 838, 841, 841, 856, 856, 899, 899, 930, 930, 937, 937, 999, 999], "q = (1/2, 1/2, 1/2)": [118, 118, 118, 118, 141, 141, 141, 141, 152, 152, 152, 152, 173, 173, 173, 173, 194, 194, 194, 194, 222, 222, 222, 222, 229, 229, 229, 229, 255, 255, 255, 255, 279, 279, 279, 279, 299, 299, 299, 299, 321, 321, 321, 321, 343, 343, 343, 343, 349, 349, 349, 349, 374, 374, 374, 374, 388, 388, 388, 388, 431, 431, 431, 431, 462, 462, 462, 462, 488, 488, 488, 488, 527, 527, 527, 527, 569, 569, 569, 569, 583, 583, 583, 583, 606, 606, 606, 606, 637, 637, 637, 637, 834, 834, 834, 834, 845, 845, 845, 845, 909, 909, 909, 909, 977, 977, 977, 977], "q = (0, 0, 1/2)": [119, 119, 130, 130, 135, 135, 142, 142, 152, 152, 159, 159, 164, 164, 173, 173, 181, 181, 188, 188, 215, 215, 216, 216, 229, 229, 237, 237, 241, 241, 265, 265, 274, 274, 278, 278, 302, 302, 308, 308, 323, 323, 330, 330, 336, 336, 347, 347, 352, 352, 358, 358, 371, 371, 380, 380, 383, 383, 390, 390, 421, 421, 427, 427, 458, 458, 464, 464, 486, 486, 513, 513, 525, 525, 539, 539, 550, 550, 564, 564, 565, 565, 596, 596, 607, 607, 608, 608, 622, 622, 642, 642, 836, 836, 839, 839, 845, 845, 858, 858, 898, 898, 930, 930, 938, 938, 997, 997], "q = (0, 1/2, 1/2)": [124, 124, 135, 135, 137, 137, 139, 139, 150, 150, 153, 153, 170, 170, 176, 176, 183, 183, 205, 205, 214, 214, 214, 214, 222, 222, 237, 237, 250, 250, 261, 261, 274, 274, 284, 284, 292, 292, 300, 300, 312, 312, 332, 332, 341, 341, 353, 353, 356, 356, 362, 362, 364, 364, 366, 366, 390, 390, 394, 394, 419, 419, 438, 438, 450, 450, 455, 455, 486, 486, 514, 514, 524, 524, 526, 526, 559, 559, 571, 571, 572, 572, 595, 595, 603, 603, 612, 612, 625, 625, 642, 642, 832, 832, 834, 834, 848, 848, 853, 853, 905, 905, 913, 913, 964, 964, 986, 986]}, "dispersion_cm-1": {"(ζ, 0, 0)": {"ζ = 0": [0, 0, 0, 120, 122, 125, 126, 127, 136, 148, 163, 166, 169, 170, 175, 178, 187, "…", 937, 958, 959, 973, 975], "ζ = 1/4*": [37, 43, 70, 102, 113, 126, 128, 129, 137, 147, 151, 163, 167, 172, 176, "…", 940, 950, 956, 974, 976], "ζ = 1/2": [72, 72, 82, 82, 129, 129, 132, 132, 134, 134, 146, 146, 164, 164, 175, 175, 184, 184, 192, 192, 201, 201, 207, 207, 225, 225, 244, 244, 255, 255, "…", 882, 882, 889, 889, 931, 931, 948, 948, 976, 976]}, "(0, ζ, 0)": {"ζ = 0": [0, 0, 0, 120, 122, 125, 126, 127, 136, 148, 163, 166, 169, 170, 175, 178, 187, "…", 937, 950, 958, 959, 975], "ζ = 1/4*": [39, 45, 67, 110, 118, 123, 126, 130, 131, 148, 159, 162, 167, 168, 179, 179, "…", 922, 952, 958, 967, 975], "ζ = 1/2": [77, 77, 86, 86, 121, 121, 128, 128, 136, 136, 153, 153, 167, 167, 181, 181, 187, 187, 194, 194, 199, 199, 218, 218, 226, 226, 232, 232, 256, 256, "…", 882, 882, 899, 899, 900, 900, 956, 956, 973, 973]}, "(0, 0, ζ)": {"ζ = 0": [0, 0, 0, 120, 122, 125, 126, 127, 136, 152, 163, 166, 169, 170, 175, 178, 187, "…", 937, 940, 959, 975, 999], "ζ = 1/4*": [77, 79, 112, 122, 127, 131, 134, 136, 138, 146, 162, 166, 167, 169, 174, "…", 932, 943, 946, 985, 997], "ζ = 1/2": [119, 119, 130, 130, 135, 135, 142, 142, 152, 152, 159, 159, 164, 164, 173, 173, 181, 181, 188, 188, 215, 215, 216, 216, 229, 229, 237, 237, 241, 241, "…", 858, 858, 898, 898, 930, 930, 938, 938, 997, 997]}}, "density_of_states": {"bin_width_cm-1": 50, "percent_of_modes": [0, 1, 7, 10, 8, 9, 8, 10, 8, 4, 6, 6, 7, 0, 0, 0, 5, 4, 3, 3]}, "mean_frequency_cm-1": 433, "mean_frequency_by_element_cm-1": {"Ga": 251, "Si": 581, "O": 530, "F": 345}, "debye_temperature_of_the_mean_frequency_K": 830, "widest_gap_cm-1": 177, "branch_groups": [{"branches": 92, "range_cm-1": [0, 652], "kinetic_energy_percent": {"O": 40, "F": 26, "Ga": 26}}, {"branches": 16, "range_cm-1": [829, 999], "kinetic_energy_percent": {"O": 71, "Si": 28}}], "zero_point_energy_meV_per_atom": 80.5, "vibrational_free_energy_meV_per_atom": {"50 K": 80, "100 K": 80, "200 K": 73, "298 K": 61, "600 K": -12, "1000 K": -161}, "vibrational_entropy_J_per_K_mol_atoms": {"50 K": 0.5, "100 K": 2.9, "200 K": 9.4, "298 K": 15.5, "600 K": 29.6, "1000 K": 41.5}, "isochoric_heat_capacity_J_per_K_mol_atoms": {"50 K": 1.5, "100 K": 5.8, "200 K": 13.1, "298 K": 17.4, "600 K": 22.4, "1000 K": 23.9}, "isochoric_specific_heat_at_298_K_J_per_g_K": 0.581, "mean_on_site_force_constant_N_per_m": {"Ga": 328, "Si": 678, "O": 317, "F": 167}, "rms_displacement_along_one_axis_at_298_K_Å": {"Ga": 0.061, "Si": 0.054, "O": 0.068, "F": 0.089}, "rms_displacement_along_one_axis_at_0_K_Å": {"Ga": 0.035, "Si": 0.038, "O": 0.05, "F": 0.058}, "rms_displacement_by_axis_at_298_K_Å": {"Ga": {"a": 0.06, "b": 0.058, "c": 0.063}, "Si": {"a": 0.054, "b": 0.055, "c": 0.053}, "O": {"a": 0.068, "b": 0.065, "c": 0.07}, "F": {"a": 0.094, "b": 0.085, "c": 0.088}}}, "structure": {"cell": {"a": 9.043, "b": 8.64, "c": 4.748}, "sites": [["Ga", "8d", 0.1287, 0.0843, 0.0992], ["Si", "4c", 0.4388, 0.25, 0.8965], ["O", "4c", 0.0269, 0.25, 0.3008], ["O", "4c", 0.2593, 0.25, 0.9556], ["O", "8d", 0.0111, 0.5954, 0.2172], ["F", "8d", 0.2483, 0.5648, 0.918]], "relaxed_in": "r²SCAN", "starting_structure": "a guess, made by putting other elements into another crystal's structure, and relaxing or resizing it with learned potentials"}, "ground_state": {"method": "r²SCAN", "program": "dft", "energy_above_hull_meV_per_atom": 0, "magnetic_order": "none"}, "notes_on_the_results": {"notes": ["The zone's boundary is listed only where a wave doubles the cell. The softest mode there has 56% of its kinetic energy on Ga, 21% on O and 13% on F, and moves the atoms mostly along b."]}, "run_times": {"this_property": ["r²SCAN single point (36 atoms, 32 k-points): 22 s on 4 vCPUs (AMD EPYC).", "r²SCAN single point, 132 runs: from 7 s (36 atoms, 32 k-points) to 29 s (72 atoms, 16 k-points) on 16 vCPUs (AMD EPYC), summing to 45 min.", "r²SCAN DFPT permittivity and Born charges with their ground state (36 atoms, 24 k-points, further k-points of its own for the field's response): 28 s on 16 vCPUs (AMD EPYC).", "phonopy, phonon spectrum and thermal properties from given force constants (36 atoms): 9 s on 4 vCPUs (AMD EPYC).", "phonopy, phonon density of states from given force constants (36 atoms): 4 s on 4 vCPUs (AMD EPYC).", "phonopy, phonon dispersion from given force constants (36 atoms): 3 s on 4 vCPUs (AMD EPYC).", "Together these used 12 vCPU-hours."]}}